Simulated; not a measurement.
{"material": "Fm-3m HoS(100) on Cmc2₁ Ag₅SbS₄(010)", "family": "metals on semiconductors and insulators", "design": {"substrate": "Ag5SbS4", "film": "HoS", "fit": 1}, "method": "One abrupt interface between two stoichiometric slabs in vacuum, at 0 K, with the film strained to the substrate. Indices are on the axes of each space group's standard setting. Each crystal was relaxed beforehand in r²SCAN+rVV10 in VASP. The learned potential PET-MAD ranked its faces and endings, and with D3 chose the arrangement, and but for magnetic metals and some other magnets set the film's thinning and inner displacements and each slab's far face, which DFT holds as they are. r²SCAN+rVV10 in our DFT code (PAW, 480 eV, dipole correction) relaxed up to 6 Å on each side of the interface, and the same atoms of each slab alone, for up to three pairs of endings. The values are those of the pair with the highest work of separation less the cost of its two cuts, which is the potential's less what the bare slabs gain in DFT. Band edges are those of the unstrained bulk crystals in HSE06, plus any spin–orbit shift from r²SCAN in VASP, lined up by the atoms' potentials in each slab's middle, and followed to the interface along any field there.", "check_against_measurements": {"summary": "The barriers were compared with published measurements on 249 pairs, whatever face was measured and with a pair's two barriers related by its measured gap, and were 0.45 eV off for electrons and 0.53 for holes (root mean square), with the largest misses on wide gaps. Their differences between two substrates under one metal beat predicting none, though for electrons only narrowly without the gaps of over 5 eV, but those between two metals on one substrate didn't: they were 0.44 eV off against 0.38, though 70% of those measured at 0.2 eV or more had the right sign. The works were compared with those of 62 pairs, mostly from liquid drops on ceramics or glass and then raised by 28% (the median by which the solid metals' calculated surface energies exceed their liquids' measured surface tensions), and were 0.76 J/m² too high on average, most of all on nitrides, SiC and diamond, and their differences were worse than predicting none (1.04 against 0.54 J/m²). The dipole is unchecked. Where two metals' barriers were calculated to differ by 0.65 eV or more, the measured difference was typically a third of that, so a ranking of metals is the calculation's, and may not hold in real contacts. The 25 electron barriers that were calculated at 0.6 eV or less, with 1.5 eV or more for holes, were 0.5 eV too low on average. About a fifth of the library was added after this comparison: most of its magnets, ordered alloys and semimetals, every crystal of over 24 atoms, and those with Pr, Nd or a noble gas. Eleven electron barriers with those metals, seven of them Cr's, were then 0.77 eV off, or 0.43 without Cr on BN, which was 2.2 eV too low. Three more were stopped unfinished.", "properties": {"electron barrier": {"bar": "missed, with an error in a change of substrate of 0.63 eV, against a bar of 0.40 and 1.31 for predicting no change", "least_change_taken_as_resolved": "0.65 eV"}, "hole barrier": {"bar": "missed, with an error in a change of substrate of 0.80 eV, against a bar of 0.40 and 1.71 for predicting no change", "least_change_taken_as_resolved": "0.8 eV"}}, "failed": {"a barrier's change between two metals on one substrate": "an error of 0.44 eV, against a bar of 0.40 and 0.38 for predicting no change", "work of separation": "an error in a change of 1.04 J/m², against a bar of 0.45 and 0.54 for predicting no change"}}, "warnings": ["The 4f electrons of Ho are held in the core, as for a trivalent atom, by pslibrary's PAW files with an added f projector that was set by agreement with VASP.", "Nothing tests how far the two crystals would react in time, or whether this interface could be grown. Other faces, endings or oxygen contents can give very different values."], "caution": "Some of these results are doubtful; see the notes after them.", "substrate": {"formula": "Ag5SbS4", "space_group": "Cmc2_1", "lattice_lengths_A": [7.787, 12.319, 8.581], "face": "(010)", "cells_in_the_ending": 1, "outer_planes_before_relaxing": "S₂, Sb at 0.8 Å, Ag₃ at 1.3 Å, Ag₂ at 2.1 Å", "on_the_relaxed_bare_face": "each element's outermost atom lies at a depth of 0.0 Å for S, 0.7 Å for Sb and 1.2 Å for Ag", "hse06_gap_eV": 1.48, "r2scan_rvv10_gap_without_spin_orbit_coupling_eV": 1.01, "spin_orbit_coupling_included": true, "bare_ionisation_energy_eV": 6.3, "bare_electron_affinity_eV": 4.82}, "film": {"formula": "HoS", "space_group": "Fm-3m", "lattice_lengths_A": [5.457, 5.457, 5.457], "face": "(100)", "cells_in_the_ending": 1, "outer_planes_before_relaxing": "HoS, HoS at 2.7 Å", "on_the_relaxed_bare_face": "each element's outermost atom lies at a depth of 0.0 Å for S and 0.4 Å for Ho", "note": "The lattice lengths are the unstrained crystal's, and the bare levels the strained film's.", "bare_work_function_eV": 2.46}, "fit": "9 cells of HoS(100) on 2 of Ag₅SbS₄(010), with [01-1] along [10-1], in 133.6 Å² and 250 atoms; the film is strained by +4.8% and −4.9% in the plane and +0.3% along its normal", "values": {"electron_barrier_eV": 0.09, "hole_barrier_eV": 1.39, "work_of_separation_J_per_m2": 0.93, "shortest_distance_across_A": 2.5, "interface_dipole_eV": -2.45}, "standard_errors": {"electron_barrier_eV": 0.2, "hole_barrier_eV": 0.2, "interface_dipole_eV": 0.2}, "definitions": {"electron_barrier_eV": "The substrate's conduction edge less the Fermi level.", "hole_barrier_eV": "The Fermi level less the substrate's valence edge.", "work_of_separation_J_per_m2": "The energy to part the interface into two relaxed slabs, with the film still strained.", "shortest_distance_across_A": "The shortest distance between an atom of the substrate and one of the film.", "interface_dipole_eV": "How far joining raises the film's levels against the substrate's, from where a common vacuum level puts them.", "standard_errors": "Rough allowances for tied endings, a field in a slab, charge in r²SCAN's bands or a semimetal's gap on the k-mesh. They aren't statistical, and leave out the method's own error."}, "search": ["the learned potential PET-MAD, with D3's dispersion, relaxed 32 placings, and has a work of separation of 0.88 J/m² for this one", "Ag₅SbS₄ ends, before relaxing and in one cell of its face, in S₂, Sb at 0.8 Å, Ag₃ at 1.3 Å, Ag₂ at 2.1 Å", "HoS ends, before relaxing and in one cell of its face, in HoS, HoS at 2.7 Å", "the potential has no spin, and was given Y in place of Ho"], "other_endings": [], "bonding": "shortest distance across 2.50 Å (Ho–S, the film's atom first); contacts within 1.17 times their covalent radii and 0.7 Å of both atoms' shortest: Ho–S 4.5 per nm² at 2.50–2.83 Å, Ho–Ag 3.0 per nm² at 3.03–3.07 Å, Ho–Sb 0.7 per nm² at 3.30 Å", "structure": {"cell_A": [[7.787, 8.581, 0.0], [-7.787, 8.581, 0.0], [0.0, 0.0, 51.2]], "symbols": "S S Sb Ag Ag Ag Ag Ag S S S S Ag Ag Ag Ag Ag Sb S S S S Sb Ag Ag Ag Ag Ag S S S S Ag Ag Ag Ag Ag Sb S S S S Sb Ag Ag Ag Ag Ag S S S S Ag Ag Ag Ag Ag Sb S S S S Sb Ag Ag Ag Ag Ag S S S S Ag Ag Ag Ag Ag Sb S S S S Sb Ag Ag Ag Ag Ag S S S S Ag Ag Ag Ag Ag Sb S S S S Sb Ag Ag Ag Ag Ag S S S S Ag Ag Ag Ag Ag Sb S S S S Sb Ag Ag Ag Ag Ag S S S S Ag Ag Ag Ag Ag Sb S S S S Sb Ag Ag Ag Ag Ag S S S S Ag Ag Ag Ag Ag Sb S S Ho S Ho S Ho S Ho S Ho S Ho S Ho S Ho S Ho S Ho S Ho S Ho S Ho S Ho S Ho S Ho S Ho S Ho S Ho S Ho S Ho S Ho S Ho S Ho S Ho S Ho S Ho S Ho S Ho S Ho S Ho S Ho S Ho S Ho S Ho S Ho S Ho S Ho S Ho S Ho S Ho S Ho S Ho S Ho S Ho S", "substrate_atoms": 160, "positions_from_the_learned_potential_A": [[1.81, 5.19, 6.58], [-1.83, 13.77, 6.59], [-0.01, 3.81, 7.32], [3.88, 4.4, 7.78], [1.42, 7.13, 8.02], [6.36, 7.13, 8.02], [-5.4, 9.78, 9.16], [-2.39, 9.77, 9.16], [3.89, 7.45, 9.17], [-0.0, 0.29, 9.22], [-0.0, 4.6, 9.73], [-3.89, 11.64, 9.86], [-2.44, 14.24, 10.27], [2.44, 5.65, 10.26], [-1.42, 11.59, 11.13], [1.41, 3.01, 11.13], [3.89, 8.3, 11.53], [-0.0, 7.98, 11.61], [-1.81, 9.45, 12.41], [-5.98, 9.45, 12.41], [-2.09, 13.74, 12.81], [2.09, 5.16, 12.81], [-3.89, 12.26, 13.58], [-0.0, 4.24, 13.9], [5.31, 7.24, 14.17], [2.47, 7.24, 14.17], [-1.48, 9.98, 14.92], [-6.3, 9.98, 14.92], [-0.0, 7.35, 15.3], [-3.89, 8.89, 15.5], [3.89, 4.6, 15.88], [0.0, 3.06, 16.08], [1.48, 5.69, 16.45], [-1.48, 14.27, 16.45], [2.47, 2.94, 17.21], [-2.47, 11.53, 17.21], [-0.0, 8.53, 17.47], [3.89, 7.97, 17.8], [-5.7, 9.45, 18.57], [-2.09, 9.45, 18.57], [1.81, 5.16, 18.96], [-1.81, 13.74, 18.96], [0.0, 3.68, 19.74], [-3.89, 12.82, 20.06], [1.42, 7.24, 20.32], [6.37, 7.24, 20.32], [-5.38, 9.98, 21.08], [-2.41, 9.98, 21.08], [3.89, 7.35, 21.46], [-0.0, 0.31, 21.66], [0.0, 4.6, 22.04], [-3.89, 11.64, 22.24], [-2.41, 14.27, 22.61], [2.41, 5.69, 22.61], [-1.42, 11.53, 23.37], [1.42, 2.94, 23.37], [3.89, 8.53, 23.63], [0.0, 7.97, 23.96], [-1.81, 9.45, 24.73], [-5.98, 9.45, 24.73], [-2.09, 13.74, 25.12], [2.09, 5.16, 25.12], [-3.89, 12.16, 25.62], [-0.02, 4.0, 26.06], [5.31, 7.36, 26.29], [2.44, 7.36, 26.31], [-1.18, 10.06, 27.09], [1.17, 1.5, 27.07], [-0.01, 7.32, 27.74], [-3.87, 8.93, 27.84], [3.89, 4.34, 28.04], [-0.25, 3.16, 28.55], [1.55, 5.46, 28.22], [-1.55, 14.05, 28.2], [2.33, 2.94, 29.33], [-2.31, 11.55, 29.32], [0.24, 9.09, 29.48], [3.89, 7.13, 29.61], [-5.82, 9.57, 30.75], [-1.94, 9.59, 30.75], [1.81, 13.77, 6.58], [-1.83, 5.19, 6.59], [-0.01, 12.39, 7.32], [-3.91, 4.4, 7.78], [-6.36, 7.13, 8.02], [-1.43, 7.13, 8.02], [2.39, 9.78, 9.16], [5.39, 9.77, 9.16], [-3.9, 7.45, 9.17], [-0.0, 8.87, 9.22], [-0.0, 13.18, 9.73], [3.89, 11.64, 9.86], [-2.44, 5.65, 10.27], [2.44, 14.23, 10.26], [-1.42, 3.01, 11.13], [1.41, 11.59, 11.13], [-3.89, 8.3, 11.53], [-0.0, 16.56, 11.61], [5.98, 9.45, 12.41], [1.81, 9.45, 12.41], [-2.09, 5.16, 12.81], [2.09, 13.74, 12.81], [3.89, 12.26, 13.58], [0.0, 12.82, 13.9], [-2.47, 7.24, 14.17], [-5.31, 7.24, 14.17], [6.3, 9.98, 14.92], [1.48, 9.98, 14.92], [-0.0, 15.93, 15.3], [3.89, 8.89, 15.5], [-3.89, 4.6, 15.88], [0.0, 11.64, 16.08], [1.48, 14.27, 16.45], [-1.48, 5.69, 16.45], [2.47, 11.53, 17.21], [-2.47, 2.94, 17.21], [-0.0, 17.11, 17.47], [-3.89, 7.97, 17.8], [2.09, 9.45, 18.57], [5.7, 9.45, 18.57], [1.81, 13.74, 18.96], [-1.81, 5.16, 18.96], [0.0, 12.26, 19.74], [3.89, 12.82, 20.06], [-6.37, 7.24, 20.32], [-1.42, 7.24, 20.32], [2.41, 9.98, 21.08], [5.38, 9.98, 21.08], [-3.89, 7.35, 21.46], [0.0, 8.89, 21.66], [0.0, 13.18, 22.04], [3.89, 11.64, 22.24], [-2.41, 5.69, 22.61], [2.41, 14.27, 22.61], [-1.42, 2.94, 23.37], [1.42, 11.53, 23.37], [-3.89, 8.53, 23.63], [0.0, 16.55, 23.96], [5.98, 9.45, 24.73], [1.81, 9.45, 24.73], [-2.09, 5.16, 25.12], [2.09, 13.74, 25.12], [3.89, 12.31, 25.95], [0.02, 12.56, 26.06], [-2.46, 7.35, 26.37], [-5.32, 7.36, 26.38], [6.05, 10.2, 27.22], [1.73, 10.22, 27.2], [0.01, 15.9, 27.71], [3.89, 8.86, 27.87], [-3.9, 4.62, 28.29], [0.26, 11.75, 28.56], [1.65, 14.24, 28.49], [-1.65, 5.65, 28.51], [2.45, 11.81, 30.29], [-2.47, 3.24, 30.29], [-0.23, 0.49, 29.48], [-3.87, 8.11, 30.12], [2.12, 8.22, 30.97], [5.67, 8.22, 30.97], [1.3, 12.61, 44.28], [3.89, 12.61, 44.62], [3.89, 12.61, 41.73], [1.3, 12.61, 41.64], [1.3, 12.61, 38.93], [3.89, 12.61, 38.93], [3.89, 12.63, 36.22], [1.3, 12.63, 36.09], [1.33, 12.62, 33.22], [3.89, 12.67, 33.5], [-3.89, 6.89, 44.28], [-1.3, 6.89, 44.62], [-1.3, 6.89, 41.73], [-3.89, 6.89, 41.64], [-3.89, 6.89, 38.93], [-1.3, 6.89, 38.93], [-1.3, 6.91, 36.15], [-3.89, 6.88, 36.19], [-3.9, 6.89, 33.53], [-1.28, 6.89, 33.27], [-1.3, 9.75, 44.28], [1.3, 9.75, 44.62], [1.3, 9.75, 41.73], [-1.3, 9.75, 41.64], [-1.3, 9.75, 38.93], [1.3, 9.75, 38.93], [1.3, 9.77, 36.24], [-1.29, 9.75, 36.14], [-1.28, 9.74, 33.34], [1.41, 9.84, 33.53], [3.89, 9.75, 44.28], [6.49, 9.75, 44.62], [6.49, 9.75, 41.73], [3.89, 9.75, 41.64], [3.89, 9.75, 38.93], [6.49, 9.75, 38.93], [6.48, 9.76, 36.24], [3.89, 9.74, 36.14], [3.89, 9.95, 32.26], [6.38, 9.85, 33.53], [-1.3, 4.03, 44.28], [1.3, 4.03, 44.62], [1.3, 4.03, 41.73], [-1.3, 4.03, 41.64], [-1.3, 4.03, 38.93], [1.3, 4.03, 38.93], [1.3, 4.01, 36.16], [-1.3, 4.04, 36.08], [-1.33, 4.05, 33.21], [1.3, 4.05, 33.25], [1.3, 6.89, 44.28], [3.89, 6.89, 44.62], [3.89, 6.89, 41.73], [1.3, 6.89, 41.64], [1.3, 6.89, 38.93], [3.89, 6.89, 38.93], [3.89, 6.87, 36.23], [1.3, 6.89, 36.09], [1.35, 7.0, 33.28], [3.89, 6.62, 33.53], [-1.3, 15.47, 44.28], [1.3, 15.47, 44.62], [1.3, 15.47, 41.73], [-1.3, 15.47, 41.64], [-1.3, 15.47, 38.93], [1.3, 15.47, 38.93], [1.3, 15.49, 36.15], [-1.3, 15.47, 36.09], [-1.35, 15.58, 33.28], [1.27, 15.46, 33.27], [-6.49, 9.75, 44.28], [-3.9, 9.75, 44.62], [-3.89, 9.75, 41.73], [-6.49, 9.75, 41.64], [-6.49, 9.75, 38.93], [-3.89, 9.75, 38.93], [-3.89, 9.73, 36.23], [-6.5, 9.75, 36.13], [-6.51, 9.74, 33.33], [-3.89, 9.68, 33.54], [-3.89, 12.61, 44.28], [-1.3, 12.61, 44.62], [-1.3, 12.61, 41.73], [-3.89, 12.61, 41.64], [-3.89, 12.61, 38.93], [-1.3, 12.61, 38.93], [-1.3, 12.59, 36.15], [-3.89, 12.59, 36.2], [-3.89, 12.43, 33.55], [-1.3, 12.63, 33.26]], "relaxed_positions_A": [[1.81, 5.19, 6.58], [-1.83, 13.77, 6.59], [-0.01, 3.81, 7.32], [3.88, 4.4, 7.78], [1.42, 7.13, 8.02], [6.36, 7.13, 8.02], [-5.4, 9.78, 9.16], [-2.39, 9.77, 9.16], [3.89, 7.45, 9.17], [-0.0, 0.29, 9.22], [-0.0, 4.6, 9.73], [-3.89, 11.64, 9.86], [-2.44, 14.24, 10.27], [2.44, 5.65, 10.26], [-1.42, 11.59, 11.13], [1.41, 3.01, 11.13], [3.89, 8.3, 11.53], [-0.0, 7.98, 11.61], [-1.81, 9.45, 12.41], [-5.98, 9.45, 12.41], [-2.09, 13.74, 12.81], [2.09, 5.16, 12.81], [-3.89, 12.26, 13.58], [0.0, 4.24, 13.9], [5.31, 7.24, 14.17], [2.47, 7.24, 14.17], [-1.48, 9.98, 14.92], [-6.3, 9.98, 14.92], [0.0, 7.35, 15.3], [-3.89, 8.89, 15.5], [3.89, 4.6, 15.88], [0.0, 3.06, 16.08], [1.48, 5.69, 16.45], [-1.48, 14.27, 16.45], [2.47, 2.94, 17.21], [-2.47, 11.53, 17.21], [0.0, 8.53, 17.47], [3.89, 7.97, 17.8], [-5.7, 9.45, 18.57], [-2.09, 9.45, 18.57], [1.81, 5.16, 18.96], [-1.81, 13.74, 18.96], [0.0, 3.68, 19.74], [-3.89, 12.82, 20.06], [1.42, 7.24, 20.32], [6.37, 7.24, 20.32], [-5.38, 9.98, 21.08], [-2.41, 9.98, 21.08], [3.89, 7.35, 21.46], [0.0, 0.31, 21.66], [0.0, 4.6, 22.04], [-3.89, 11.64, 22.24], [-2.41, 14.27, 22.61], [2.41, 5.69, 22.61], [-1.42, 11.53, 23.37], [1.42, 2.94, 23.37], [3.89, 8.53, 23.63], [0.0, 7.97, 23.96], [-1.81, 9.45, 24.73], [-5.98, 9.45, 24.73], [-2.09, 13.74, 25.12], [2.09, 5.16, 25.12], [-3.89, 12.18, 25.68], [-0.02, 4.0, 25.95], [5.4, 7.32, 26.4], [2.51, 7.32, 26.32], [-1.46, 9.76, 27.22], [1.25, 1.17, 27.23], [0.14, 7.29, 27.59], [-3.83, 8.6, 28.12], [3.89, 4.35, 28.1], [-0.08, 3.15, 28.3], [1.51, 5.39, 28.3], [-1.51, 13.92, 28.36], [2.42, 2.83, 29.39], [-2.6, 11.23, 29.39], [0.35, 9.0, 29.41], [3.9, 7.16, 29.73], [-5.97, 9.65, 30.85], [-1.72, 9.43, 30.79], [1.81, 13.77, 6.58], [-1.83, 5.19, 6.59], [-0.01, 12.39, 7.32], [-3.91, 4.4, 7.78], [-6.36, 7.13, 8.02], [-1.43, 7.13, 8.02], [2.39, 9.78, 9.16], [5.39, 9.77, 9.16], [-3.9, 7.45, 9.17], [-0.0, 8.87, 9.22], [-0.0, 13.18, 9.73], [3.89, 11.64, 9.86], [-2.44, 5.65, 10.27], [2.44, 14.23, 10.26], [-1.42, 3.01, 11.13], [1.41, 11.59, 11.13], [-3.89, 8.3, 11.53], [-0.0, 16.56, 11.61], [5.98, 9.45, 12.41], [1.81, 9.45, 12.41], [-2.09, 5.16, 12.81], [2.09, 13.74, 12.81], [3.89, 12.26, 13.58], [0.0, 12.82, 13.9], [-2.47, 7.24, 14.17], [-5.31, 7.24, 14.17], [6.3, 9.98, 14.92], [1.48, 9.98, 14.92], [0.0, 15.93, 15.3], [3.89, 8.89, 15.5], [-3.89, 4.6, 15.88], [0.0, 11.64, 16.08], [1.48, 14.27, 16.45], [-1.48, 5.69, 16.45], [2.47, 11.53, 17.21], [-2.47, 2.94, 17.21], [0.0, 17.11, 17.47], [-3.89, 7.97, 17.8], [2.09, 9.45, 18.57], [5.7, 9.45, 18.57], [1.81, 13.74, 18.96], [-1.81, 5.16, 18.96], [0.0, 12.26, 19.74], [3.89, 12.82, 20.06], [-6.37, 7.24, 20.32], [-1.42, 7.24, 20.32], [2.41, 9.98, 21.08], [5.38, 9.98, 21.08], [-3.89, 7.35, 21.46], [0.0, 8.89, 21.66], [0.0, 13.18, 22.04], [3.89, 11.64, 22.24], [-2.41, 5.69, 22.61], [2.41, 14.27, 22.61], [-1.42, 2.94, 23.37], [1.42, 11.53, 23.37], [-3.89, 8.53, 23.63], [0.0, 16.55, 23.96], [5.98, 9.45, 24.73], [1.81, 9.45, 24.73], [-2.09, 5.16, 25.12], [2.09, 13.74, 25.12], [3.88, 12.26, 25.98], [0.03, 12.6, 26.01], [-2.38, 7.05, 26.71], [-5.21, 7.24, 26.48], [6.07, 10.07, 27.46], [1.67, 10.2, 27.2], [0.02, 15.77, 27.77], [3.89, 8.79, 27.88], [-3.97, 4.24, 28.34], [-0.07, 11.63, 28.33], [1.71, 14.13, 28.61], [-1.4, 5.6, 29.08], [1.62, 11.85, 30.41], [-1.65, 3.17, 30.46], [-0.12, 0.24, 29.63], [-3.09, 7.4, 30.25], [2.16, 8.38, 31.0], [5.59, 8.41, 30.99], [1.24, 12.77, 44.22], [3.84, 12.77, 44.57], [3.84, 12.77, 41.68], [1.24, 12.77, 41.59], [1.25, 12.77, 38.88], [3.84, 12.77, 38.88], [3.84, 12.78, 36.14], [1.24, 12.78, 36.09], [1.24, 12.79, 33.28], [3.83, 12.89, 33.39], [-3.95, 7.05, 44.22], [-1.35, 7.05, 44.57], [-1.35, 7.04, 41.68], [-3.95, 7.05, 41.59], [-3.95, 7.05, 38.88], [-1.35, 7.05, 38.88], [-1.35, 7.05, 36.12], [-3.95, 7.05, 36.13], [-3.98, 7.15, 33.42], [-1.31, 7.06, 33.34], [-1.35, 9.91, 44.22], [1.24, 9.91, 44.57], [1.24, 9.91, 41.68], [-1.35, 9.91, 41.59], [-1.35, 9.91, 38.88], [1.25, 9.91, 38.88], [1.26, 9.95, 36.18], [-1.34, 9.9, 36.13], [-1.32, 9.9, 33.37], [1.41, 10.01, 33.52], [3.84, 9.91, 44.22], [6.43, 9.91, 44.57], [6.44, 9.91, 41.68], [3.84, 9.91, 41.59], [3.84, 9.91, 38.88], [6.44, 9.91, 38.88], [6.42, 9.94, 36.19], [3.84, 9.89, 36.16], [3.84, 10.41, 31.96], [6.26, 10.02, 33.54], [-1.35, 4.19, 44.22], [1.24, 4.19, 44.57], [1.24, 4.18, 41.68], [-1.35, 4.19, 41.59], [-1.35, 4.19, 38.88], [1.25, 4.19, 38.88], [1.25, 4.2, 36.12], [-1.35, 4.21, 36.09], [-1.36, 4.24, 33.29], [1.25, 4.23, 33.3], [1.24, 7.05, 44.22], [3.84, 7.05, 44.57], [3.84, 7.04, 41.68], [1.24, 7.05, 41.59], [1.25, 7.05, 38.88], [3.84, 7.05, 38.88], [3.84, 6.97, 36.17], [1.25, 7.06, 36.11], [1.32, 7.22, 33.36], [3.84, 6.7, 33.5], [-1.35, 15.63, 44.22], [1.24, 15.63, 44.57], [1.24, 15.63, 41.68], [-1.35, 15.63, 41.59], [-1.35, 15.63, 38.88], [1.25, 15.63, 38.88], [1.24, 15.61, 36.12], [-1.35, 15.64, 36.11], [-1.44, 15.83, 33.36], [1.17, 15.63, 33.31], [-6.54, 9.91, 44.22], [-3.95, 9.91, 44.57], [-3.95, 9.91, 41.68], [-6.54, 9.91, 41.59], [-6.54, 9.91, 38.88], [-3.95, 9.91, 38.88], [-3.94, 9.89, 36.2], [-6.55, 9.9, 36.11], [-6.59, 9.95, 33.26], [-3.95, 9.88, 33.51], [-3.95, 12.77, 44.22], [-1.35, 12.77, 44.57], [-1.35, 12.77, 41.68], [-3.95, 12.77, 41.59], [-3.95, 12.77, 38.88], [-1.35, 12.77, 38.88], [-1.35, 12.76, 36.1], [-3.94, 12.72, 36.2], [-3.95, 12.56, 33.59], [-1.37, 12.76, 33.25]], "largest_force_eV_per_A": 0.028}, "notes_on_the_results": {"known_limit": "Against measurements of liquid metals on crystals with a gap, this method's works of separation did worse than predicting no change. They are those of ideal, clean faces, and can be many times the measured ones, above all on diamond, SiC and nitrides. Where our DFT code holds a lanthanide's 4f shell in the core, it uses pslibrary's PAW files with an added f projector. That projector was set by agreement with VASP, so a repeat in VASP isn't wholly independent. ", "warnings": ["The Fermi level has reached r²SCAN's own conduction band, whose carriers hold it back, so the barriers are less sure. The edges are read just behind the relaxed atoms.", "The joined cell has rearranged, moving an atom of Ag in Ag₅SbS₄ by 1.3 Å and an atom of Ho in HoS by 1.5 Å, and another search could end elsewhere.", "The crystals have begun to react or mix, and the values include that. These atoms have lost at least half of their shortest bonds to their own crystal, and are bonded to the other: 1 Ag of Ag₅SbS₄ (from S to Ho)."]}, "run_times": ["structure search with the learned potential PET-MAD and D3 (250 atoms): 854 s on 16 vCPUs (AMD EPYC).", "r²SCAN+rVV10 potentials and edges of a bulk crystal in our DFT code (20 atoms): 12 s on 16 vCPUs (AMD EPYC).", "HSE06 band edges of a bulk crystal in our DFT code (20 atoms): 11 s on 60 vCPUs (AMD EPYC).", "r²SCAN+rVV10 relaxation of a slab in our DFT code, 3 runs (90 to 250 atoms): 45 to 3,347 s each on 16 vCPUs (AMD EPYC).", "r²SCAN+rVV10 single point of a slab in our DFT code, 2 runs (160 to 250 atoms): 244 to 901 s each on 60 vCPUs (Intel Xeon).", "r²SCAN+rVV10 single point of a slab in our DFT code (90 atoms): 228 s on 16 vCPUs (AMD EPYC)."]}